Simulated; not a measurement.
{"formula": "HfSnBr6", "space_group": "P-31c", "property": "effective masses", "method": {"name": "r²SCAN+rVV10 without spin–orbit coupling or phonons, as the bare bands' conductivity masses, averaged over each edge's carriers at 300 K", "program": "The DFT code and BoltzTraP2 26.3.1"}, "notes": ["A carrier's mass is the harmonic mean over directions.", "The distance to the next band is the least at one k-point, among the states within 0.1 eV of the edge.", "Spin–orbit coupling on its heavy atoms can change the masses markedly.", "Coordinates of k are in the reciprocal axes of the conventional cell.", "The remaining notes are on the crystal's structure and ground state.", "The gap of a halide in r²SCAN+rVV10 is typically 25 to 35% too narrow, by our tests.", "With spin–orbit coupling a gap in r²SCAN+rVV10 is usually too narrow, so it needn't be nearer the real one than the gap without."], "caution": "Some of these results are doubtful; see the notes after them.", "values": {"electron_mass_mₑ": 8.8, "electron_masses_by_direction_mₑ": {"in the ab plane": 7.0, "along c": 18}, "electron_density_of_states_mass_mₑ": 20, "effective_density_of_conduction_states_at_300_K_per_cm3": 2.2e+21, "conduction_bottom_at": "near k = (0.17, 0.17, 0.42)", "distance_to_the_next_conduction_band_eV": 0.0, "hole_mass_mₑ": 2.3, "hole_masses_by_direction_mₑ": {"in the ab plane": 2.3, "along c": 2.3}, "hole_density_of_states_mass_mₑ": 5.8, "effective_density_of_valence_states_at_300_K_per_cm3": 3.5e+20, "valence_top_at": "near k = (0.11, 0.06, 0)", "distance_to_the_next_valence_band_eV": 0.0}, "structure": {"cell": {"a": 7.094, "c": 12.248}, "sites": [["Hf", "2c", "1/3", "2/3", 0.25], ["Sn", "2a", 0, 0, 0.25], ["Br", "12i", 0.0317, 0.3686, 0.1255]], "relaxed_in": "r²SCAN+rVV10", "starting_structure": "a guess, made by putting other elements into another crystal's structure, and relaxing or resizing it with learned potentials"}, "ground_state": {"method": "r²SCAN+rVV10", "program": "dft", "energy_above_hull_meV_per_atom": 0, "magnetic_order": "none"}, "notes_on_the_results": {"on_the_method": {"known_error": "We have no test on bands as narrow as its electrons', whose masses depend strongly on the functional, and whose real carriers often hop as small polarons, while in our tests the holes' masses of nine semiconductors were 13% off HSE06's."}}, "run_times": {"this_property": ["r²SCAN+rVV10 single point with band energies, 6 runs (16 atoms, 32 k-points): from 6 s (bands at 35 k-points) to 33 s (bands at 320 k-points) on 16 vCPUs (AMD EPYC), summing to 93 s.", "r²SCAN+rVV10 single point with band energies (16 atoms, 32 k-points, bands at 2 k-points): 16 s on 4 vCPUs (Intel Xeon).", "BoltzTraP2, band interpolation and Boltzmann transport (16 atoms, 8 bands, 369 irreducible k-points): 16 s on 4 vCPUs (Intel Xeon).", "Together these used 27 vCPU-minutes."]}}